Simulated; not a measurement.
{"formula": "Ir5B4", "space_group": "P6_3/mmc", "property": "phonon spectrum", "method": {"name": "harmonic phonons by finite displacements in r²SCAN", "program": "The DFT code for the forces and phonopy 4.13 for the interpolation, with our own scripts for the force constants and sums", "known_error": "In our tests on crystals that r²SCAN makes metals without moments, the entropy at 298 K was typically 2% from the measured one and at worst 13% too low (13 crystals), the highest optical frequency at Γ, without any longitudinal shift, typically 4% and at worst 14% (14), and the zone's boundary wasn't tested."}, "notes": ["The force constants are from frozen waves at 8 distinct wavevectors, on a superlattice that is at least 12 Å across.", "The electrons are smeared by 0.15 eV, which weakens any anomaly that comes from the Fermi surface.", "The sums over the modes are given whether or not the crystal survives to each temperature, and leave out anharmonicity, thermal expansion and the electrons' part.", "The k-points can move a metal's low modes far: in our tests a denser mesh raised one by half in one metal, and made a large imaginary one real in another.", "An instability that the Fermi surface causes between the calculated wavevectors could be missed, as could a weak one to a uniform strain.", "The Debye temperature is that of a Debye spectrum with the same mean frequency, and can lie far from the usual one, which rests on the sound waves.", "The dispersion's lines are in the reciprocal axes of the conventional cell, and run from Γ up to the wave that doubles the primitive cell. A point with * is interpolated, which is least sure for the lowest branches, and can make a real mode imaginary.", "The values leave out spin–orbit coupling."], "values": {"has_imaginary_modes": false, "highest_frequency_cm-1": 633, "optical_frequencies_at_gamma_cm-1": [56, 56, 57, 57, 75, 76, 92, 92, 106, 106, 118, 118, 118, 138, 138, 138, 141, 141, 153, 153, 156, 156, 169, 183, 211, 219, 229, 242, 288, 298, 353, 376, 393, 465, 465, 481, 481, 481, 481, 483, 483, 484, 484, 553, 553, 553, 553, 554, 554, 555, 555], "frequencies_at_zone_boundary_cm-1": {"A": [29, 29, 29, 29, 40, 40, 79, 79, 79, 79, 103, 103, 112, 112, 112, 112, 140, 140, 140, 140, 154, 154, 154, 154, 154, 154, 199, 199, 226, 226, 258, 258, 329, 329, 387, 387, 465, 465, 481, 481, 481, 481, 483, 483, 483, 483, 553, 553, 553, 553, 554, 554, 554, 554], "M": [58, 67, 76, 80, 92, 97, 98, 106, 111, 113, 125, 128, 128, 134, 134, 144, 144, 148, 153, 157, 160, 164, 165, 171, 173, 176, 177, 194, 198, 203, 267, 271, 272, 279, 290, 297, 351, 354, 487, 487, 488, 490, 523, 523, 527, 528, 544, 545, 566, 569, 609, 619, 620, 633], "L": [63, 63, 78, 78, 95, 95, 99, 99, 118, 118, 121, 121, 128, 128, 143, 143, 145, 145, 157, 157, 163, 163, 165, 165, 173, 173, 187, 187, 201, 201, 268, 268, 275, 275, 295, 295, 352, 352, 486, 486, 489, 489, 523, 523, 528, 528, 544, 544, 567, 567, 612, 612, 628, 628]}, "dispersion_cm-1": {"(ζ, 0, 0)": {"ζ = 0": [0, 0, 0, 56, 56, 57, 57, 75, 76, 91, 91, 106, 106, 118, 118, 119, 138, 138, 138, 141, 141, 153, 153, 156, 156, 169, 183, 211, 219, 229, 242, 288, 298, 353, 376, 393, 465, 465, 481, 481, 481, 481, 483, 483, 484, 484, 553, 553, 553, 553, 554, 554, 555, 555], "ζ = 1/4*": [50, 57, 63, 77, 78, 84, 84, 90, 102, 108, 113, 116, 125, 129, 131, 136, 137, 146, 147, 150, 153, 156, 160, 161, 168, 181, 187, 197, 211, 211, 249, 267, 272, 313, 315, 340, 396, 399, 482, 483, 487, 488, 510, 511, 538, 539, 539, 541, 550, 550, 581, 585, 590, 592], "ζ = 1/2": [58, 67, 76, 80, 92, 97, 98, 106, 111, 113, 125, 128, 128, 134, 134, 144, 144, 148, 153, 157, 160, 164, 165, 171, 173, 176, 177, 194, 198, 203, 267, 271, 272, 279, 290, 297, 351, 354, 487, 487, 488, 490, 523, 523, 527, 528, 544, 545, 566, 569, 609, 619, 620, 633]}, "(ζ, ζ, 0)": {"ζ = 0": [0, 0, 0, 56, 56, 57, 57, 75, 76, 91, 91, 106, 106, 118, 118, 119, 138, 138, 138, 141, 141, 153, 153, 156, 156, 169, 183, 211, 219, 229, 242, 288, 298, 353, 376, 393, 465, 465, 481, 481, 481, 481, 483, 483, 484, 484, 553, 553, 553, 553, 554, 554, 555, 555], "ζ = 1/3": [62, 70, 85, 85, 91, 91, 107, 110, 110, 124, 126, 126, 130, 130, 133, 142, 142, 148, 167, 167, 175, 179, 179, 184, 186, 186, 187, 189, 189, 192, 271, 271, 275, 275, 280, 280, 347, 347, 496, 496, 510, 512, 515, 519, 548, 548, 560, 564, 569, 572, 592, 592, 593, 593], "ζ = 1/2": [58, 67, 76, 80, 92, 97, 98, 106, 111, 113, 125, 128, 128, 134, 134, 144, 144, 148, 153, 157, 160, 164, 165, 171, 173, 176, 177, 194, 198, 203, 267, 271, 272, 279, 290, 297, 351, 354, 487, 487, 488, 490, 523, 523, 527, 528, 544, 545, 566, 569, 609, 619, 620, 633]}, "(0, 0, ζ)": {"ζ = 0": [0, 0, 0, 56, 56, 57, 57, 75, 76, 91, 91, 106, 106, 118, 118, 119, 138, 138, 138, 141, 141, 153, 153, 156, 156, 169, 183, 211, 219, 229, 242, 288, 298, 353, 376, 393, 465, 465, 481, 481, 481, 481, 483, 483, 484, 484, 553, 553, 553, 553, 554, 554, 555, 555], "ζ = 1/4*": [15, 15, 20, 43, 43, 58, 69, 69, 88, 88, 90, 108, 108, 113, 116, 116, 139, 139, 141, 141, 144, 153, 153, 155, 155, 163, 190, 207, 222, 228, 246, 275, 312, 345, 380, 392, 465, 465, 481, 481, 482, 482, 482, 482, 484, 484, 553, 553, 553, 553, 554, 554, 555, 555], "ζ = 1/2": [29, 29, 29, 29, 40, 40, 79, 79, 79, 79, 103, 103, 112, 112, 112, 112, 140, 140, 140, 140, 154, 154, 154, 154, 154, 154, 199, 199, 226, 226, 258, 258, 329, 329, 387, 387, 465, 465, 481, 481, 481, 481, 483, 483, 483, 483, 553, 553, 553, 553, 554, 554, 554, 554]}}, "density_of_states": {"bin_width_cm-1": 40, "percent_of_modes": [0, 7, 14, 18, 13, 3, 6, 4, 3, 2, 1, 0, 11, 9, 5, 4]}, "mean_frequency_cm-1": 280, "mean_frequency_by_element_cm-1": {"Ir": 145, "B": 449}, "debye_temperature_of_the_mean_frequency_K": 537, "widest_gap_cm-1": 16, "branch_groups": [{"branches": 30, "range_cm-1": [0, 229], "kinetic_energy_percent": {"Ir": 94}}, {"branches": 8, "range_cm-1": [242, 465], "kinetic_energy_percent": {"B": 83, "Ir": 17}}, {"branches": 16, "range_cm-1": [481, 633], "kinetic_energy_percent": {"B": 98}}], "zero_point_energy_meV_per_atom": 52.1, "vibrational_free_energy_meV_per_atom": {"50 K": 52, "100 K": 49, "200 K": 35, "298 K": 13, "600 K": -95, "1000 K": -294}, "vibrational_entropy_J_per_K_mol_atoms": {"50 K": 2.4, "100 K": 8.1, "200 K": 18.1, "298 K": 25.8, "600 K": 41.5, "1000 K": 53.8}, "isochoric_heat_capacity_J_per_K_mol_atoms": {"50 K": 5.2, "100 K": 11.3, "200 K": 17.6, "298 K": 20.7, "600 K": 23.7, "1000 K": 24.5}, "isochoric_specific_heat_at_298_K_J_per_g_K": 0.186, "mean_on_site_force_constant_N_per_m": {"Ir": 291, "B": 141}, "rms_displacement_along_one_axis_at_298_K_Å": {"Ir": 0.058, "B": 0.093}, "rms_displacement_along_one_axis_at_0_K_Å": {"Ir": 0.027, "B": 0.065}, "rms_displacement_by_axis_at_298_K_Å": {"Ir": {"c": 0.054, "perpendicular to c": 0.06}, "B": {"c": 0.122, "perpendicular to c": 0.075}}}, "structure": {"cell": {"a": 3.499, "c": 18.861}, "sites": [["Ir", "2c", "1/3", "2/3", 0.25], ["Ir", "4e", 0, 0, 0.1492], ["Ir", "4f", "1/3", "2/3", 0.0478], ["B", "4f", "1/3", "2/3", 0.5787], ["B", "4f", "1/3", "2/3", 0.6945]], "relaxed_in": "r²SCAN", "starting_structure": "a guess, made by putting other elements into another crystal's structure, and relaxing or resizing it with learned potentials"}, "ground_state": {"method": "r²SCAN", "program": "dft", "energy_above_hull_meV_per_atom": 46, "magnetic_order": "none"}, "notes_on_the_results": {"notes": ["The zone's boundary is listed only where a wave doubles the cell. The softest mode there has 96% of its kinetic energy on Ir, and moves the atoms mostly perpendicular to c."]}, "run_times": {"this_property": ["r²SCAN single point, 58 runs: from 17 s (18 atoms, 768 k-points) to 20 min (108 atoms, 128 k-points) on 16 vCPUs, summing to 6.4 h.", "phonopy, phonon spectrum and thermal properties from given force constants (18 atoms): 3 s on 4 vCPUs (AMD EPYC).", "phonopy, phonon density of states from given force constants (18 atoms): 2 s on 4 vCPUs (AMD EPYC).", "phonopy, phonon dispersion from given force constants (18 atoms): 1 s on 4 vCPUs (AMD EPYC).", "Together these used 103 vCPU-hours."]}}